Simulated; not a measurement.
{"formula": "Fr5PaSe5", "space_group": "C2/m", "property": "Bader charges", "method": {"name": "r²SCAN+rVV10, with Bader's analysis of the density", "program": "our DFT code", "known_error": "In our tests on over 100 crystals, our DFT code's and VASP's mean charges of an element differed by 0.01 e in the median, and by about 0.3 e at most, in perchlorates, where our DFT code's match a calculation with all the electrons."}, "notes": ["A Bader charge is not an oxidation state: in a salt it's usually smaller, and in an alloy it also counts how the atoms share the space.", "Our own script averages the atoms' charges, and gives any maximum of the density on a bond between two like atoms of a non-metal or metalloid to those atoms.", "The values leave out spin–orbit coupling.", "The remaining notes are on the crystal's structure and ground state.", "Nearly all the compounds of Fr from which the hull is built are copies of like elements' compounds, so a missing competing phase is likelier than usual.", "Few compounds of Pa have been made, so a missing competing phase is likelier than usual.", "The gap in r²SCAN+rVV10 is typically 20 to 30% too narrow, by our tests.", "With spin–orbit coupling a gap in r²SCAN+rVV10 is usually too narrow, so it needn't be nearer the real one than the gap without."], "caution": "The crystal's structure or ground state is in some doubt; see the notes after the results.", "values": {"mean_charges_e": {"Fr": 0.76, "Pa": 2.2, "Se": -1.2}, "mean_basin_volumes_Å3": {"Fr": 43.3, "Pa": 21.2, "Se": 41.5}}, "structure": {"cell": {"a": 17.523, "b": 6.084, "c": 9.647, "beta": 116.92}, "sites": [["Fr", "2a", 0, 0, 0], ["Fr", "4i", 0.2853, 0, 0.2291], ["Fr", "4i", 0.3566, 0, 0.7206], ["Pa", "2c", 0, 0, 0.5], ["Se", "2d", 0, 0.5, 0.5], ["Se", "4i", 0.1362, 0, 0.4289], ["Se", "4i", 0.1213, 0, 0.8064]], "relaxed_in": "r²SCAN+rVV10", "starting_structure": "a guess, made by putting other elements into another crystal's structure, with its cell estimated from like compounds, by learned potentials and a fit to DFT's volumes"}, "ground_state": {"method": "r²SCAN+rVV10", "program": "our DFT code", "energy_above_hull_meV_per_atom": 26, "magnetic_order": "none"}, "notes_on_the_results": {"notes": ["The basins leave out 3% of the cell, where the density is under 0.001 electrons per bohr³.", "The remaining notes are on the crystal's structure and ground state.", "The crystal's relaxation moved far from the starting structure."]}, "run_times": {"this_property": ["Our DFT code, r²SCAN+rVV10 single point with Bader charges (11 atoms, 100 k-points): 33 s on 16 vCPUs (Intel Xeon)."]}}